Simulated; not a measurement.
{"formula": "Ba7In13", "space_group": "P-3m1", "property": "orbital make-up of the electronic states", "method": {"name": "r²SCAN, with Löwdin's projections of the states", "program": "our DFT code", "known_error": "In our tests on 61 crystals, our DFT code and VASP agreed within 0.05 eV on a centre and 1 point on a share nine times in ten, but another choice of orbitals often changes a share by 10 to 60% of itself, and typically moves a centre by 0.1 eV, or by 0.3 for an early metal's d and 0.7 for a metal's p."}, "notes": ["Our DFT code projects the states on free atoms' orbitals, made orthogonal by Löwdin's method, and our own script averages over energy, so counts and shares are approximate.", "A shell's centre is the mean energy of the middle 80% of its filled states, over all its element's atoms, and its marks are the means around their 10% and 90% points. Its count includes its share of the bonds, so a formally empty shell has one too.", "Energies are from the Fermi level, and states are counted down to −17 eV. A shell may have gaps between its marks, so its centre is a mean and needn't be a level. Weight in a distant band can pull a mark far out, and the centre too.", "Densities of states are of both spins, and are converged to about 5%, except beside narrow peaks and in dips. Those at the Fermi level are averaged over about 0.1 eV, so beside a steep edge they take in its tail.", "The rest of the states lies in shells that aren't named, such as most elements' outer s, or in no orbital, as between the atoms. Most metals' empty p shells aren't projected on, so their neighbours' counts and shares take in part of that weight.", "The empty d shell of Ba is projected on for the shares, and not for the counts.", "The d shell of Ba is wide enough to take in part of the neighbours' states, so its weight at the Fermi level can be too high.", "These states are calculated without spin–orbit coupling, which would split Ba 5p and In 5p."], "values": {"filled_shells": {"Ba 5p": {"electrons_per_atom": 6.0, "centre_eV": -14.21, "lower_mark_eV": -14.9, "upper_mark_eV": -13.8}, "In 5s": {"electrons_per_atom": 1.3, "centre_eV": -5.17, "lower_mark_eV": -7.8, "upper_mark_eV": -2.4}, "In 5p": {"electrons_per_atom": 2.4, "centre_eV": -2.25, "lower_mark_eV": -7.3, "upper_mark_eV": -0.5}}, "states_at_the_fermi_level_per_eV_per_atom": 0.48, "mean_states_per_eV_per_atom_in_ranges_from_the_fermi_level": {"−1.5 to 0 eV": 0.63, "−0.3 to 0 eV": 0.46, "0 to 0.3 eV": 0.46, "0 to 1.5 eV": 0.5}, "shares_at_the_fermi_level_percent": {"In 5p": 49, "Ba 5d": 38, "In 5s": 8, "the rest": 5}, "states_at_the_fermi_level_per_eV_per_atom_of_its_element": {"Ba 5d": 0.53, "In 5s": 0.057, "In 5p": 0.36}}, "structure": {"cell": {"a": 6.435, "c": 18.046}, "sites": [["Ba", "1a", 0, 0, 0], ["Ba", "2c", 0, 0, 0.3925], ["Ba", "2d", "1/3", "2/3", 0.1092], ["Ba", "2d", "1/3", "2/3", 0.3205], ["In", "2d", "1/3", "2/3", 0.6516], ["In", "2d", "1/3", "2/3", 0.9152], ["In", "3f", 0.5, 0, 0.5], ["In", "6i", 0.1591, 0.8409, 0.7875]], "relaxed_in": "r²SCAN", "starting_structure": "a guess, made by putting other elements into another crystal's structure, and relaxing or resizing it with learned potentials"}, "ground_state": {"method": "r²SCAN", "program": "our DFT code", "energy_above_hull_meV_per_atom": 57, "magnetic_order": "none"}, "notes_on_the_results": {"notes": ["Within 1.5 eV of the Fermi level the density of states, per eV and atom and averaged over about 0.1 eV, is highest (0.88) at −1.15 eV. It stays above half of that from −2.12 to −0.33 eV, which reaches beyond those 1.5 eV. Within 1.5 eV of the Fermi level it is lowest (0.41) at +1.00 eV."]}, "run_times": {"this_property": ["Our DFT code, r²SCAN single point with density of states, 2 runs (20 atoms, 147 k-points, 576-point k-mesh for the density of states): 1.8 to 1.9 min each on 16 vCPUs (Intel Xeon).", "Of these, the runs added for the analysis of the shells (methods run: r²SCAN) used 29 vCPU-minutes.", "Of these, the runs added for the analysis of the Fermi level (methods run: r²SCAN) used 30 vCPU-minutes.", "A calculation may also rest on runs that weren't added for it."]}}